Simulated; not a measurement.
{"series": "Au at the Σ9 (221)[1-10] symmetric tilt boundary of fcc metals", "what_changes": "the host", "about": "These values are gathered from the members' own records, and the series may have further members that aren't given here. A pair of members is compared in the methods that have both. The methods disagree on it if two put it in opposite orders, each by more than any stated margin, and it's otherwise too close to tell if one is within that margin. Signs are counted likewise. A percentage is null where the mean size is within the margin. Agreement between methods doesn't show that they're right.", "quantities": [{"quantity": "segregation energy, in eV: the guest's lowest form at the boundary less its lowest in the bulk, so negative where it's bound", "methods_and_checks": [{"for": ["Cu"], "about": "r²SCAN relaxations, from a learned potential's search, with the other methods as single points on those structures, scaled to their own lattices. They're at 0 K, with one guest in a small periodic cell. In our tests on 14 cases in metals, twice the area moved the lowest segregation energy by 0.04 eV on average (6% of the mean size, and at most 0.20 eV), and the change in the work of separation by 0.05 eV on average (5% of the mean size, and at most 0.39 eV). Harder searches on other potentials found a form over 0.05 eV lower, in the bulk or at the boundary, in none of 40 random cases, and on the faces in 1 of 40. This sort missed its lab check, of segregation energies in metals. Differences between guests' enthalpies in one metal were off by 0.43 eV, or 139% of their measured size. The median of three of our higher-energy boundaries stood for a polycrystal. Ours is the lowest site's energy at 0 K, while a measurement is made hot, and averages over many sites."}, {"for": ["Pt"], "about": "In our tests on 14 cases in metals, twice the area moved the lowest segregation energy by 0.04 eV on average (6% of the mean size, and at most 0.20 eV), and the change in the work of separation by 0.05 eV on average (5% of the mean size, and at most 0.39 eV). Harder searches on other potentials found a form over 0.05 eV lower, in the bulk or at the boundary, in none of 40 random cases, and on the faces in 1 of 40. This sort missed its lab check, of segregation energies in metals. Differences between guests' enthalpies in one metal were off by 0.43 eV, or 139% of their measured size. The median of three of our higher-energy boundaries stood for a polycrystal. Ours is the lowest site's energy at 0 K, while a measurement is made hot, and averages over many sites."}], "members": [{"member": "Cu", "r²SCAN": -0.23, "PBEsol": -0.22, "RPBE": -0.17}, {"member": "Pt"}]}, {"quantity": "change in the ideal work of separation, in eV for each guest, when the boundary is parted into two free faces, with the guest in its lowest form on or just under either face", "methods_and_checks": [{"for": ["Cu"], "about": "r²SCAN relaxations, from a learned potential's search, with the other methods as single points on those structures, scaled to their own lattices. They're at 0 K, with one guest in a small periodic cell. In our tests on 14 cases in metals, twice the area moved the lowest segregation energy by 0.04 eV on average (6% of the mean size, and at most 0.20 eV), and the change in the work of separation by 0.05 eV on average (5% of the mean size, and at most 0.39 eV). Harder searches on other potentials found a form over 0.05 eV lower, in the bulk or at the boundary, in none of 40 random cases, and on the faces in 1 of 40. This sort passed its lab check, of the sign of a guest's effect on cohesion in metals. Most of those measurements are loose, and the size of the change is unchecked."}, {"for": ["Pt"], "about": "In our tests on 14 cases in metals, twice the area moved the lowest segregation energy by 0.04 eV on average (6% of the mean size, and at most 0.20 eV), and the change in the work of separation by 0.05 eV on average (5% of the mean size, and at most 0.39 eV). Harder searches on other potentials found a form over 0.05 eV lower, in the bulk or at the boundary, in none of 40 random cases, and on the faces in 1 of 40. This sort passed its lab check, of the sign of a guest's effect on cohesion in metals. Most of those measurements are loose, and the size of the change is unchecked."}], "members": [{"member": "Cu", "r²SCAN": -0.45, "PBEsol": -0.38, "RPBE": -0.4}, {"member": "Pt"}]}]}